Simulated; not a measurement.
{"reaction": "HCl + cyclo[NHSiH2NHSiH2] → NH2SiH2NHSiH2Cl", "site": "cyclo[NHSiH2NHSiH2] stands for a silazane ring of two Si. The surface is silicon nitride.", "what": "Exchange, which opens the ring. It breaks H–Cl and Si–N, and makes H–N and Si–Cl.", "about": "In area-selective deposition, unwanted growth often starts at a few sites or flaws of the surface that should stay bare. This is one first reaction at such a site, of a precursor, a fragment of one, an inhibitor, a co-reactant or a by-product. The second reactant is a small molecule that stands for one site of a surface, and its other groups only cap the bonds that would go on into the solid. It's free in the gas, so it lacks the solid's stiffness, crowding and neighbouring sites, and a cap that bends round and binds can set a value or a trend. Each molecule is taken as a monomer, though some dimerise, as many of Al's do. The entropies and rates are those of two free molecules, so they don't give a chance of sticking to a surface. The reaction was listed by rule, so the same pair may react faster in another way, and its molecules may never have been made. A complex may be held by a cap, and needn't be the lowest. Formulas show which atoms were joined at the start, and no multiple bonds.", "method": {"program": "PySCF 2.15.1, in Gaussian basis sets with density fitting. Elements beyond Kr have scalar-relativistic core potentials, and lighter ones no relativity.", "search": "The learned potential OrbMol-v2 searched each molecule's shapes, conformers and spins. It sought the path from random guesses with the bonds half made, and by drawing the free molecules together, and followed each saddle down on both sides. Isomers of one complex are taken to interconvert freely.", "structures": "The lowest few forms of each molecule and the lowest path's saddles were relaxed in ωB97X-D3(BJ), in def2-TZVP with def2-SVP on C and H. So were that path's intermediates, and the reactants' complex and the deepest one where the potential binds them by over 34 kJ/mol, in one whole spin. That functional also gave the harmonic vibrations (by finite differences), the dipoles, the Mayer bond orders and the Hirshfeld charges, whose free atoms are spherical, spin-restricted Hartree–Fock ones.", "energies": "Single points on those structures in def2-TZVPD, with no counterpoise correction. ωB97M-V is the main method, and each molecule has the spin that is lowest in it. Open shells are unrestricted, and so is a singlet saddle, pair's complex or molecule with a partly filled d shell, where ωB97X-D3(BJ) finds that lower. Those states were tested for stability only in that functional, from which the others start. The d⁰ molecules of Cr, Ru and Os were tested too, unless a doubt says otherwise, but are taken as open shells only where all four functionals prefer that by 8 kJ/mol or more, since exact exchange favours it. Other singlet molecules are restricted and untested. r²SCAN has no exact exchange, and usually puts barriers too low. Spin–orbit coupling is left out, but for the levels of free O, OH and halogen atoms, which are from separate first-order PBE0 runs in our DFT code.", "CCSD(T)": "On restricted Hartree–Fock orbitals with a frozen core, in def2-TZVPP, plus MP2's change on going to def2-QZVPP. It isn't extrapolated to a complete basis. Transition metals' outer s and p shells, and the d shells of Ga to Br and In to I, are correlated in these valence bases with no counterpoise correction, which overbinds their saddles and complexes (by up to 26 kJ/mol, or 39%, in a few tests in MP2).", "thermal_terms": "Ideal gases at 1 bar, of rigid rotors with unscaled harmonic vibrations, each in one conformer. The entropy of modes under about 100 cm⁻¹ is damped by Grimme's formula. All the methods share these terms.", "rates": "Transition-state theory from the free reactants over each saddle, with Eckart's tunnelling. That is in series with their meeting, as hard spheres 5 Å across, and with the products' parting, by detailed balance with such a meeting (or for a single product, with its falling apart at kT/h). They're forward rates, in the limit of high pressure, with any complex in a steady state. An error of 10 kJ/mol changes one eightfold at 300 °C. The shared entropies' error can be tenfold too, and isn't in the spread."}, "known_errors": ["Against measurements on small molecules, ωB97M-V missed three of our five marks. Its reaction enthalpies are off by 7 kJ/mol on average (8%) in 27 cases with no transition metal, which passed, and by 20 (24%) in 14 with one, which missed. Its 16 rates of abstraction are off threefold on average, which passed. Its 12 other rates are off twentyfold, and their changes between like cases by 106%, which missed. The worst are its only two of transition metals: Ti(NMe2)4 with NH3 is ten million times too slow, for no known reason, and Fe(CO)4 with H2, which changes spin, 20,000 times too fast. Its 20 activation energies are off by 7 kJ/mol (42%), which missed. In that order CCSD(T), which lacks that Ti case, is off by 6%, 16%, elevenfold, eightfold and 21%. Four more cases have no calculated rate. Nearly all the rates are of silanes and germanes, and none is of Mo, W, Ru, Rh or Ir, nor of an exchange between centres, a silylation, an addition to an oxo or a transfer of O.", "In 47 random cases with a rate, most of them small, a separate search from other random starts gave one over ten times higher in 1 (2%), by 300,000 times, and over ten times lower in 2.", "DFT refines only the potential's lowest saddle for a stage, unless that fails. ", "No site's model was checked against a measurement on a surface. So a small difference between two sites may be chance."], "molecules": {"HCl": {"spin": "singlet", "reacting_bonds": ["H–Cl 1.28 Å, order 0.99"], "dipole_D": 1.26, "symmetry_number": 1}, "cyclo[NHSiH2NHSiH2]": {"spin": "singlet", "reacting_bonds": ["Si–N 1.73 Å, order 1.05"], "charges_e": ["Si +0.42"], "dipole_D": 0.0, "symmetry_number": 4}, "NH2SiH2NHSiH2Cl": {"spin": "singlet", "reacting_bonds": ["H–N 1.01 Å, order 0.95", "Si–Cl 2.07 Å, order 1.09"], "charges_e": ["Si +0.38"], "dipole_D": 1.26, "symmetry_number": 1}}, "the_parted_bond_in_the_product": "H–Cl 3.06 Å, order 0.00", "reaction_enthalpy_at_298_K_kJ_mol": {"ωB97M-V": -133.0, "PW6B95-D3(BJ)": -127.2, "PBE0-D3(BJ)": -135.6, "r²SCAN-D4": -137.2, "CCSD(T)": -130.2, "range": "10.0 kJ/mol, 8% of their mean size", "signs": "agree"}, "of_which_zero_point_kJ_mol": 15.9, "reaction_entropy_at_298_K_J_mol_K": -110.6, "ωB97M-V_reaction_free_energy_at_1_bar_kJ_mol": {"100 °C": -91.2, "200 °C": -79.5, "300 °C": -67.8, "400 °C": -56.0}, "paths": [{"whole_spin": "singlet", "tries": 240, "path": "The lowest found. A lower one may exist.", "stages": [{"saddle_between": "the reactants' complex and the product, by descents in DFT", "imaginary_mode_cm-1": "69i", "enthalpy_over_the_free_reactants_at_298_K_kJ_mol": {"ωB97M-V": 17.3, "PW6B95-D3(BJ)": 17.5, "PBE0-D3(BJ)": 11.4, "r²SCAN-D4": 14.3, "CCSD(T)": 27.3, "range": "15.9 kJ/mol, 91% of their mean size", "signs": "agree"}, "of_which_zero_point_kJ_mol": 17.7, "entropy_at_298_K_J_mol_K": -146.2, "parting": ["H–Cl 2.03 Å, order 0.21", "Si–N 1.85 Å, order 0.83"], "forming": ["H–N 1.05 Å, order 0.80", "Si–Cl 3.07 Å, order 0.18"], "other_bonds_between_the_two": ["Cl–Si 3.08 Å, order 0.18"], "charge_on_the_first_reactants_atoms_e": -0.37, "structure_Å": "Cl 0.00 0.00 0.00; H -2.01 0.08 0.30; N -1.25 3.03 0.42; H -0.39 3.54 0.33; Si -2.04 2.15 -0.83; H -1.31 1.65 -2.01; H -3.31 2.78 -1.27; N -2.60 0.94 0.45; H -3.59 0.77 0.58; Si -1.67 1.95 1.69; H -0.66 1.30 2.52; H -2.76 2.49 2.56"}]}], "rates": {"°C": [100, 200, 300, 400], "log10_rate_constant_cm3_per_molecule_and_s": {"ωB97M-V": [-16.5, -15.8, -15.4, -15.1], "PW6B95-D3(BJ)": [-16.5, -15.9, -15.4, -15.1], "PBE0-D3(BJ)": [-15.7, -15.2, -14.9, -14.6], "r²SCAN-D4": [-16.1, -15.5, -15.1, -14.9], "CCSD(T)": [-17.9, -16.9, -16.3, -15.9], "range": [2.2, 1.7, 1.4, 1.3]}, "ωB97M-V_log10_chance_per_collision": [-7.1, -6.5, -6.1, -5.9], "ωB97M-V_limited_at_300_°C_by": "a saddle", "ωB97M-V_tunnelling_factor_at_the_highest_saddle": [1.0, 1.0, 1.0, 1.0]}, "doubts": ["Some of these results are doubtful; see the notes after them."], "notes_on_the_results": {"doubts": ["cyclo[NHSiH2NHSiH2] has an imaginary mode, of 164i cm⁻¹, which is counted as real. A lower structure may lie near."]}, "run_times": ["search over shapes, conformers and spins, with the learned potential OrbMol-v2, 3 runs (2 to 12 atoms): 10 to 56 s each on 4 vCPUs (AMD EPYC).", "ωB97X-D3(BJ) relaxations and vibrations, and single points in four functionals, in PySCF (2 atoms): 8 s on 4 vCPUs (AMD EPYC).", "ωB97X-D3(BJ) relaxations and vibrations, and single points in four functionals, in PySCF, 2 runs (10 to 12 atoms): 187 to 355 s each on 8 vCPUs (AMD EPYC).", "search for a reaction's path, with the learned potential OrbMol-v2, 2 runs (12 atoms): 336 to 422 s each on 16 vCPUs (AMD EPYC, Intel Xeon).", "ωB97X-D3(BJ) saddle search and vibrations, and single points in four functionals, in PySCF (12 atoms): 1,030 s on 8 vCPUs (Intel Xeon).", "CCSD(T) in a triple-zeta basis, and MP2 in that and a quadruple-zeta one, in PySCF, 3 runs (10 to 12 atoms): 264 to 815 s each on 8 vCPUs (AMD EPYC).", "CCSD(T) in a triple-zeta basis, and MP2 in that and a quadruple-zeta one, in PySCF (2 atoms): 4 s on 4 vCPUs (AMD EPYC)."]}